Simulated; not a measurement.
{"material": "Pnma SrIn₂O₄(001) on I4/mcm BaTe₂(112)", "family": "junctions of semiconductors and insulators", "design": {"substrate": "BaTe2", "film": "SrIn2O4", "fit": 1}, "method": "One abrupt interface between two stoichiometric slabs in vacuum, at 0 K, with the film strained to the substrate. Indices are on the axes of each space group's standard setting. Each crystal was relaxed beforehand in r²SCAN+rVV10 in VASP. The learned potential PET-MAD ranked its faces and endings, and with D3 chose the arrangement, and but for magnetic metals and some other magnets set the film's thinning and inner displacements and each slab's far face, which DFT holds as they are. r²SCAN+rVV10 in our DFT code (PAW, 480 eV, dipole correction) relaxed up to 6 Å on each side of the interface, and the same atoms of each slab alone, for up to three pairs of endings. The values are those of the pair with the highest work of separation less the cost of its two cuts, which is the potential's less what the bare slabs gain in DFT. Band edges are those of the unstrained bulk crystals in HSE06, plus any spin–orbit shift from r²SCAN in VASP, lined up by the atoms' potentials in each slab's middle, and followed to the interface along any field there.", "check_against_measurements": {"summary": "The valence offsets were compared with published measurements on 103 pairs, whatever face was measured, and the conduction offsets on 40, many of them derived from measured gaps. They were 0.91 and 0.93 eV off (root mean square). Half of the valence offsets were within 0.38 eV, but 19 missed by over 1 eV, and the worst by 3.9 eV. Sorted afterwards, those with a face that is said to be made neutral by a partly filled plane, or with a warning of a field, did no better than predicting no change, and those with a gap of over 6 eV were about 1.2 eV off. The work and the dipole are unchecked. About a fifth of the library was added after this comparison: most of its magnets, ordered alloys and semimetals, every crystal of over 24 atoms, and those with Pr, Nd or a noble gas.", "properties": {"valence offset": {"bar": "missed, with a mean error in a change of 0.92 eV, against a bar of 0.35 and 1.76 for predicting no change", "least_change_taken_as_resolved": "0.95 eV"}, "conduction offset": {"bar": "missed, with a mean error in a change of 0.70 eV, against a bar of 0.35 and 1.42 for predicting no change", "least_change_taken_as_resolved": "0.95 eV"}}}, "warnings": ["Only those faces of SrIn₂O₄ that have small cells were tried, so it may have one of lower energy.", "Nothing tests how far the two crystals would react in time, or whether this interface could be grown. Other faces, endings or oxygen contents can give very different values."], "substrate": {"formula": "BaTe2", "space_group": "I4/mcm", "lattice_lengths_A": [7.206, 7.206, 8.941], "face": "(112)", "cells_in_the_ending": 1, "outer_planes_before_relaxing": "Te, Ba₂Te₂ at 0.9 Å, Te at 1.8 Å", "on_the_relaxed_bare_face": "each element's outermost atom lies at a depth of 0.0 Å for Te and 1.0 Å for Ba", "hse06_gap_eV": 1.08, "r2scan_rvv10_gap_without_spin_orbit_coupling_eV": 0.75, "spin_orbit_coupling_included": true, "bare_ionisation_energy_eV": 4.09, "bare_electron_affinity_eV": 3.01}, "film": {"formula": "SrIn2O4", "space_group": "Pnma", "lattice_lengths_A": [9.829, 3.275, 11.516], "face": "(001)", "cells_in_the_ending": 1, "outer_planes_before_relaxing": "O, SrO at 0.7 Å, In₂ at 1.3 Å, O at 1.6 Å", "on_the_relaxed_bare_face": "each element's outermost atom lies at a depth of 0.0 Å for O, 0.8 Å for Sr and 0.9 Å for In", "note": "The lattice lengths are the unstrained crystal's, and the bare levels the strained film's.", "hse06_gap_eV": 3.49, "r2scan_rvv10_gap_without_spin_orbit_coupling_eV": 2.58, "spin_orbit_coupling_included": true, "bare_ionisation_energy_eV": 6.65, "bare_electron_affinity_eV": 3.16}, "fit": "2 cells of SrIn₂O₄(001) on 1 of BaTe₂(112), with [010] along [11-1], in 69.1 Å² and 154 atoms; the film is strained by +3.7% and +3.5% in the plane and −2.7% along its normal", "values": {"valence_offset_eV": -2.89, "conduction_offset_eV": -0.48, "work_of_separation_J_per_m2": 0.85, "shortest_distance_across_A": 2.57, "interface_dipole_eV": -0.33, "alignment": "staggered (type II), with the lower conduction edge in SrIn₂O₄ and the higher valence edge in BaTe₂"}, "standard_errors": {}, "definitions": {"valence_offset_eV": "The film's valence edge less the substrate's.", "conduction_offset_eV": "The film's conduction edge less the substrate's.", "work_of_separation_J_per_m2": "The energy to part the interface into two relaxed slabs, with the film still strained.", "shortest_distance_across_A": "The shortest distance between an atom of the substrate and one of the film.", "interface_dipole_eV": "How far joining raises the film's levels against the substrate's, from where a common vacuum level puts them."}, "search": ["the learned potential PET-MAD, with D3's dispersion, relaxed 32 placings, and has a work of separation of 0.89 J/m² for this one", "BaTe₂ ends, before relaxing and in one cell of its face, in Te, Ba₂Te₂ at 0.9 Å, Te at 1.8 Å", "SrIn₂O₄ ends, before relaxing and in one cell of its face, in O, SrO at 0.7 Å, In₂ at 1.3 Å, O at 1.6 Å"], "other_endings": [], "bonding": "shortest distance across 2.57 Å (O–Ba, the film's atom first); contacts within 1.17 times their covalent radii and 0.7 Å of both atoms' shortest: O–Ba 4.3 per nm² at 2.57–2.87 Å, Sr–Te 4.3 per nm² at 3.17–3.81 Å, In–Te 1.4 per nm² at 3.23 Å", "structure": {"cell_A": [[6.779, 0.0, 0.0], [0.0, 10.191, 0.0], [0.0, 0.0, 60.48]], "symbols": "Te Ba Ba Te Te Te Te Ba Ba Te Te Te Te Ba Ba Te Te Te Te Ba Ba Te Te Te Te Ba Ba Te Te Te Te Ba Ba Te Te Te Te Ba Ba Te Te Te O O Sr In In O O O O In In Sr O O O O Sr In In O O O O In In Sr O O O O Sr In In O O O O In In Sr O O O O Sr In In O O O O In In Sr O O O O Sr In In O O O O In In Sr O O O O Sr In In O O O O In In Sr O O O O Sr In In O O O O In In Sr O O O O Sr In In O O O O In In Sr O O", "substrate_atoms": 42, "positions_from_the_learned_potential_A": [[5.68, 7.64, 7.89], [1.09, 10.14, 8.96], [1.09, 5.15, 8.96], [4.52, 1.15, 8.81], [4.52, 3.95, 8.81], [3.59, 7.65, 9.71], [1.75, 2.55, 11.26], [4.12, 5.08, 12.2], [4.13, 0.02, 12.21], [0.75, 6.25, 12.23], [0.75, 9.03, 12.23], [6.46, 2.55, 13.14], [4.73, 7.64, 14.66], [0.29, 0.0, 15.58], [0.29, 5.1, 15.58], [3.68, 1.15, 15.58], [3.68, 3.94, 15.58], [2.63, 7.64, 16.5], [0.9, 2.55, 18.02], [3.24, 5.1, 18.94], [3.24, 0.0, 18.94], [6.63, 6.25, 18.94], [6.63, 9.04, 18.94], [5.58, 2.55, 19.86], [3.85, 7.64, 21.38], [6.19, 0.0, 22.3], [6.19, 5.1, 22.3], [2.8, 1.15, 22.3], [2.8, 3.94, 22.3], [1.75, 7.64, 23.22], [0.02, 2.55, 24.74], [2.38, 5.12, 25.65], [2.37, 0.02, 25.7], [5.79, 6.28, 25.64], [5.8, 9.08, 25.62], [4.67, 2.63, 26.56], [3.33, 7.67, 27.98], [5.3, 0.19, 29.04], [5.31, 4.92, 29.23], [1.83, 1.0, 29.3], [1.91, 3.73, 28.82], [0.86, 7.71, 29.19], [6.75, 0.43, 52.59], [1.66, 7.58, 51.88], [6.75, 2.74, 51.84], [6.74, 6.37, 51.55], [1.66, 9.79, 51.66], [1.66, 4.73, 51.47], [1.66, 1.67, 50.49], [6.75, 9.34, 50.05], [6.75, 6.15, 49.47], [6.75, 1.11, 49.12], [1.66, 4.71, 49.13], [1.66, 8.03, 48.73], [6.74, 3.35, 48.58], [1.66, 0.63, 47.88], [1.66, 5.68, 47.2], [6.74, 8.41, 46.62], [1.66, 2.9, 46.43], [1.66, 9.81, 46.02], [6.75, 6.24, 45.96], [6.75, 1.14, 45.61], [6.74, 4.23, 45.01], [1.66, 6.63, 44.51], [1.66, 9.73, 43.91], [1.66, 4.62, 43.56], [6.75, 1.05, 43.5], [6.74, 7.96, 43.09], [1.66, 2.45, 42.91], [6.74, 5.19, 42.33], [6.74, 0.09, 41.6], [1.66, 7.55, 41.01], [6.75, 2.87, 40.83], [6.74, 6.15, 40.42], [1.66, 9.72, 40.36], [1.66, 4.63, 40.01], [1.66, 1.53, 39.41], [6.74, 9.33, 38.91], [6.75, 6.23, 38.31], [6.75, 1.15, 37.96], [1.66, 4.72, 37.9], [1.66, 8.0, 37.49], [6.74, 3.32, 37.31], [1.66, 0.58, 36.73], [1.67, 5.74, 36.03], [6.76, 8.43, 35.26], [1.66, 2.94, 35.07], [1.69, 9.84, 34.76], [6.74, 6.19, 34.84], [6.65, 0.99, 34.33], [6.63, 4.22, 34.01], [1.71, 6.62, 33.33], [1.68, 9.79, 32.56], [1.76, 4.69, 32.13], [0.01, 1.25, 32.23], [6.75, 7.91, 32.22], [1.69, 2.54, 32.37], [6.68, 5.34, 31.35], [3.36, 0.43, 52.59], [5.05, 7.58, 51.88], [3.36, 2.74, 51.84], [3.35, 6.37, 51.55], [5.05, 9.79, 51.66], [5.05, 4.73, 51.47], [5.05, 1.67, 50.49], [3.36, 9.34, 50.05], [3.36, 6.15, 49.47], [3.36, 1.11, 49.12], [5.05, 4.71, 49.13], [5.05, 8.03, 48.73], [3.35, 3.35, 48.58], [5.05, 0.63, 47.88], [5.05, 5.68, 47.2], [3.36, 8.41, 46.62], [5.05, 2.9, 46.43], [5.05, 9.81, 46.02], [3.36, 6.24, 45.96], [3.36, 1.14, 45.61], [3.36, 4.23, 45.01], [5.05, 6.63, 44.51], [5.05, 9.73, 43.91], [5.05, 4.62, 43.56], [3.36, 1.05, 43.5], [3.35, 7.96, 43.09], [5.05, 2.45, 42.91], [3.35, 5.19, 42.33], [3.36, 0.09, 41.6], [5.05, 7.55, 41.01], [3.36, 2.87, 40.83], [3.36, 6.15, 40.42], [5.05, 9.72, 40.36], [5.05, 4.63, 40.01], [5.05, 1.53, 39.41], [3.36, 9.33, 38.91], [3.36, 6.23, 38.31], [3.36, 1.15, 37.96], [5.05, 4.72, 37.9], [5.05, 8.0, 37.49], [3.36, 3.32, 37.31], [5.05, 0.58, 36.73], [5.04, 5.79, 36.07], [3.35, 8.45, 35.38], [5.03, 2.85, 35.31], [5.05, 9.78, 34.85], [3.36, 6.25, 34.79], [3.49, 0.99, 34.3], [3.42, 4.25, 33.91], [5.02, 6.78, 33.43], [5.05, 9.83, 31.81], [5.08, 4.61, 32.54], [3.37, 1.2, 32.18], [3.33, 7.79, 31.81], [5.09, 2.47, 31.74], [3.57, 5.4, 31.24]], "relaxed_positions_A": [[5.68, 7.64, 7.89], [1.09, 10.14, 8.96], [1.09, 5.15, 8.96], [4.52, 1.15, 8.81], [4.52, 3.95, 8.81], [3.59, 7.65, 9.71], [1.75, 2.55, 11.26], [4.12, 5.08, 12.2], [4.13, 0.02, 12.21], [0.75, 6.25, 12.23], [0.75, 9.03, 12.23], [6.46, 2.55, 13.14], [4.73, 7.64, 14.66], [0.29, 0.0, 15.58], [0.29, 5.1, 15.58], [3.68, 1.15, 15.58], [3.68, 3.94, 15.58], [2.63, 7.64, 16.5], [0.9, 2.55, 18.02], [3.24, 5.1, 18.94], [3.24, 0.0, 18.94], [6.63, 6.25, 18.94], [6.63, 9.04, 18.94], [5.58, 2.55, 19.86], [3.85, 7.64, 21.38], [6.19, 0.0, 22.3], [6.19, 5.1, 22.3], [2.8, 1.15, 22.3], [2.8, 3.94, 22.3], [1.75, 7.64, 23.22], [0.02, 2.55, 24.74], [2.38, 5.12, 25.63], [2.38, 0.01, 25.67], [5.79, 6.28, 25.65], [5.8, 9.1, 25.61], [4.65, 2.62, 26.55], [3.35, 7.65, 27.99], [5.3, 0.19, 29.01], [5.3, 4.91, 29.22], [1.82, 0.99, 29.36], [1.89, 3.72, 28.83], [0.86, 7.7, 29.17], [6.75, 0.44, 52.58], [1.66, 7.58, 51.87], [6.75, 2.74, 51.83], [6.74, 6.37, 51.53], [1.66, 9.79, 51.64], [1.66, 4.73, 51.45], [1.66, 1.67, 50.47], [6.75, 9.35, 50.03], [6.75, 6.16, 49.46], [6.75, 1.11, 49.1], [1.66, 4.71, 49.12], [1.66, 8.03, 48.71], [6.74, 3.35, 48.56], [1.66, 0.63, 47.86], [1.66, 5.68, 47.18], [6.74, 8.41, 46.6], [1.66, 2.9, 46.42], [1.66, 9.81, 46.01], [6.75, 6.25, 45.95], [6.75, 1.14, 45.6], [6.74, 4.24, 45.0], [1.66, 6.63, 44.5], [1.66, 9.73, 43.9], [1.66, 4.62, 43.55], [6.75, 1.05, 43.49], [6.74, 7.96, 43.08], [1.66, 2.45, 42.9], [6.74, 5.19, 42.31], [6.74, 0.09, 41.58], [1.66, 7.55, 41.0], [6.75, 2.87, 40.82], [6.74, 6.15, 40.41], [1.66, 9.72, 40.35], [1.66, 4.63, 40.0], [1.66, 1.53, 39.4], [6.74, 9.33, 38.9], [6.75, 6.24, 38.3], [6.75, 1.15, 37.95], [1.66, 4.72, 37.89], [1.66, 8.0, 37.48], [6.74, 3.32, 37.3], [1.66, 0.58, 36.71], [1.67, 5.74, 36.03], [6.76, 8.43, 35.28], [1.66, 2.94, 35.06], [1.69, 9.83, 34.75], [6.74, 6.19, 34.83], [6.65, 0.98, 34.32], [6.64, 4.22, 34.01], [1.7, 6.62, 33.34], [1.68, 9.78, 32.56], [1.74, 4.68, 32.13], [0.01, 1.25, 32.23], [6.75, 7.91, 32.21], [1.69, 2.54, 32.41], [6.66, 5.35, 31.35], [3.36, 0.44, 52.58], [5.05, 7.58, 51.87], [3.36, 2.74, 51.83], [3.35, 6.37, 51.53], [5.05, 9.79, 51.64], [5.05, 4.73, 51.45], [5.05, 1.67, 50.47], [3.36, 9.35, 50.03], [3.36, 6.16, 49.46], [3.36, 1.11, 49.1], [5.05, 4.71, 49.12], [5.05, 8.03, 48.71], [3.35, 3.35, 48.56], [5.05, 0.63, 47.86], [5.05, 5.68, 47.18], [3.36, 8.41, 46.6], [5.05, 2.9, 46.42], [5.05, 9.81, 46.01], [3.36, 6.25, 45.95], [3.36, 1.14, 45.6], [3.36, 4.24, 45.0], [5.05, 6.63, 44.5], [5.05, 9.73, 43.9], [5.05, 4.62, 43.55], [3.36, 1.05, 43.49], [3.35, 7.96, 43.08], [5.05, 2.45, 42.9], [3.35, 5.19, 42.31], [3.36, 0.09, 41.58], [5.05, 7.55, 41.0], [3.36, 2.87, 40.82], [3.36, 6.15, 40.41], [5.05, 9.72, 40.35], [5.05, 4.63, 40.0], [5.05, 1.53, 39.4], [3.36, 9.33, 38.9], [3.36, 6.24, 38.3], [3.36, 1.15, 37.95], [5.05, 4.72, 37.89], [5.05, 8.0, 37.48], [3.36, 3.32, 37.3], [5.05, 0.58, 36.71], [5.03, 5.79, 36.07], [3.35, 8.46, 35.4], [5.03, 2.85, 35.29], [5.05, 9.78, 34.84], [3.35, 6.26, 34.78], [3.48, 0.99, 34.3], [3.42, 4.25, 33.93], [5.01, 6.79, 33.44], [5.06, 9.84, 31.83], [5.07, 4.6, 32.54], [3.37, 1.21, 32.18], [3.31, 7.79, 31.79], [5.09, 2.47, 31.77], [3.56, 5.4, 31.25]], "largest_force_eV_per_A": 0.072}, "notes_on_the_results": {"warnings": ["In the slab of SrIn₂O₄, the elements' potentials have shifted from the bulk's by amounts that differ by 0.27 eV, and their mean places its edges."]}, "run_times": ["structure search with the learned potential PET-MAD and D3 (154 atoms): 381 s on 16 vCPUs (AMD EPYC).", "r²SCAN+rVV10 potentials and edges of a bulk crystal in our DFT code, 2 runs (6 to 28 atoms): 10 to 13 s each on 16 vCPUs (AMD EPYC, Intel Xeon).", "HSE06 band edges of a bulk crystal in our DFT code (6 atoms): 25 s on 16 vCPUs (AMD EPYC).", "HSE06 band edges of a bulk crystal in our DFT code (28 atoms): 8 s on 60 vCPUs (AMD EPYC).", "r²SCAN+rVV10 relaxation of a slab in our DFT code, 3 runs (42 to 154 atoms): 72 to 670 s each on 16 vCPUs (Intel Xeon).", "r²SCAN+rVV10 single point of a slab in our DFT code, 3 runs (42 to 154 atoms): 31 to 331 s each on 16 vCPUs (AMD EPYC, Intel Xeon)."]}